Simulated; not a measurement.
{"formula": "ScMo13P9", "space_group": "P-6m2", "property": "Bader charges", "method": {"name": "r²SCAN, with Bader's analysis of the density", "program": "our DFT code", "known_error": "In our tests on over 100 crystals, our DFT code's and VASP's mean charges of an element differed by 0.01 e in the median, and by about 0.3 e at most, in perchlorates, where our DFT code's match a calculation with all the electrons."}, "notes": ["Sites are numbered by element in the order of the structure's list, and are given only where an element's atoms differ by 0.05 e or more.", "A Bader charge is not an oxidation state: in a salt it's usually smaller, and in an alloy it also counts how the atoms share the space.", "Our own script averages the atoms' charges, and gives any maximum of the density on a bond between two like atoms of a non-metal or metalloid to those atoms.", "Electrons between the atoms, as in an electride, count as an atom's unless the density has a maximum there."], "structure": {"cell": {"a": 10.816, "c": 3.284}, "sites": [["Sc", "1a", 0, 0, 0], ["Mo", "1c", "1/3", "2/3", 0], ["Mo", "3k", 0.5738, 0.4262, 0.5], ["Mo", "3k", 0.8604, 0.1396, 0.5], ["Mo", "6l", 0.0544, 0.3842, 0], ["P", "3j", 0.7687, 0.2313, 0], ["P", "3k", 0.1236, 0.8764, 0.5], ["P", "3k", 0.43, 0.57, 0.5]], "relaxed_in": "r²SCAN", "starting_structure": "a guess, made by putting other elements into another crystal's structure, and relaxing or resizing it with learned potentials"}, "values": {"mean_charges_e": {"Sc": 1.59, "Mo": 0.61, "P": -1.06}, "charges_of_unlike_sites_e": {"Mo1": 0.73, "Mo2": 0.65, "Mo3": 0.38, "Mo4": 0.69, "P1": -1.05, "P2": -1.18, "P3": -0.96}, "mean_basin_volumes_Å3": {"Sc": 10.7, "Mo": 14.1, "P": 15.4}}, "ground_state": {"method": "r²SCAN", "program": "our DFT code", "energy_above_hull_meV_per_atom": 20, "magnetic_order": "none"}, "run_times": {"this_property": ["Our DFT code, r²SCAN single point with Bader charges (23 atoms, 375 k-points): 23 s on 16 vCPUs (Intel Xeon)."]}}